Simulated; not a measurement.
{"property": "local vibrational modes of a defect", "host": "zinc-blende InP", "formula": "InP", "defect": "Mg on a site of In paired with P on a site of In", "symbol": "Mg_In–P_In", "charge": "0", "space_group_of_the_host": "F-43m", "series": ["Local modes of P on a site of In paired with another defect, in zinc-blende InP", "Local modes of Mg_In–P_In in zinc-blende InP, by charge", "Local modes of Mg_In–P_In(0) across hosts"], "method": "Every value is calculated by DFT, and not measured, in the plane-wave PAW program VASP 6.6.1, and is in the meta-GGA r²SCAN unless it's under another method's name. The cell has 64 sites, on the lattice of r²SCAN in our DFT code, with a shifted 2×2×2 k-mesh, a cutoff of 500 eV and the PAW files In_d, Mg and P_GW. Each run began with a rough one in PBEsol. The form and spin that it starts from were the lowest at this charge in HSE06, in a search of many sites, shapes and spins in our DFT code, on an earlier build, in which this charge is stable for some Fermi levels. That leaves out states whose carrier spreads into the host's bands. Such a search misses a lower form in about 4% of cases. r²SCAN relaxed that start, and moved each light atom (P#1 and Mg#2) by ±0.02 Å along three axes. The other force constants began as the perfect supercell's in r²SCAN, with guessed springs for new bonds. Those that a local mode needs were then calculated, by further moves along it, until at least 95% of it lay along calculated moves. That analysis is by our own code. To compare methods, r²SCAN, the screened hybrid HSE06 and the GGAs PBEsol and RPBE were each set to relax the defect in a cell of 64 sites with one k-point, and to move it there along the highest of those modes, up to three (only the highest of a degenerate set), allowing for a small change in their shape. All keep that one lattice. Each method's own would change its values. There is no dispersion term, spin–orbit coupling, temperature or zero-point expansion of the lattice.", "lab_check": "For modes of heavier atoms, r²SCAN passed a check against 45 measured lines in semiconductors, with none in an oxide. It found no mode for one. Its harmonic values of the rest were 2.0% off on average and 9% at worst, and its changes between defects in one host were 8% off, with the right sign in 269 of the 270 that were over 3%. HSE06 was about 2% off, and PBEsol and RPBE 3 to 4% too low. Over both H and heavier atoms, 45 isotope shifts were 4.6% off. Most of the measured lines were read in abstracts, reviews and tables, and no mode in a gap of the host's bands was among them.", "known_error": "No larger cell was tried in this host. In silicon, a cell of this size with this k-mesh mostly gave wavenumbers up to 3% lower than one of 216 sites, and another structure for H beside Pt or Ag. Harder PAW files at 950 eV changed 115 defects' modes by 0.5% on average and 7% at most. Moving every atom changed three defects' by at most 0.2%. A mode near a band's edge can count as local in one cell and not in another, and one can be missed if it's weakly localised, above all in a gap, or if it lies mostly on a displaced neighbour. Under 1,000 cm⁻¹ HSE06's values, which come from its forces, are now and then rough. ", "definitions": "A local mode here lies outside the perfect crystal's phonon bands (over 1% above their top, or in a gap and 2.5% clear of them), and has at least 30% of its kinetic energy on the light atoms and their neighbours. The defect's other atoms may have modes of their own, which are given apart, and only where they were calculated and lie over 2% above the bands. The point group is that of the atoms within about 3 Å of the defect, to 0.05 Å. Modes that it makes degenerate are given as one, at their mean, since the cell's shape and its k-points can split them, and can lower the point group too. Wavenumbers are harmonic unless they're called anharmonic, and are for each element's commonest isotope. Whether a mode shows in infrared absorption or Raman scattering isn't calculated. A light atom's force constants and own wavenumbers are with every other atom held, along its three principal axes, and aren't lines of a spectrum. Its quartiles are those of the wavenumbers among which its kinetic energy along that axis is shared once all atoms move. Inside the host's bands these are rough, since they rest mostly on the perfect crystal's force constants, and are no sharp lines. A small v is a vacancy.", "notes": ["In the search this charge was stable over less than 0.15 eV of Fermi levels in HSE06, so it may not occur in equilibrium.", "It may have further local modes, whose calculation didn't settle.", "HSE06 has no value for a mode that may mix strongly with others in that method, or that it found unstable.", "PBEsol has no value for a mode that may mix strongly with others in that method, or that it found unstable.", "RPBE has no value for a mode that may mix strongly with others in that method, or that it found unstable."], "structure_in_r²SCAN": {"shape": "One P lies on a 4-fold site of In, with 4 P at 2.25 to 2.61 Å. One Mg lies on a 4-fold site of In, with 4 P at 2.51 to 2.63 Å. Those two atoms are 4.12 Å apart.", "point_group": "C1", "atoms_Å": {"P#1": "0.000 0.000 0.000", "Mg#2": "0.089 2.954 -2.870", "P#3": "-1.263 1.314 -1.322", "P#4": "-1.316 -1.334 1.327", "P#5": "1.341 -1.311 -1.339", "P#6": "1.504 1.560 -4.397", "P#7": "1.521 4.460 -1.459", "P#8": "-1.372 4.431 -4.354", "P#9": "1.522 1.519 1.481", "In#10": "2.995 5.947 -2.885", "In#11": "2.947 0.122 -2.916", "In#12": "0.000 -2.899 -2.925", "In#13": "-2.865 0.005 -2.899", "In#14": "2.998 3.047 0.029", "In#15": "-2.850 0.098 2.941"}, "largest_force_left_eV/Å": 0.01}, "electrons_in_r²SCAN": {"net_spin_μB": 1, "moments_in_the_atoms'_spheres_μB": {"P#1": 0.15, "P#4": 0.05, "P#9": 0.2}, "least_gap_within_one_spin_at_the_k_point_eV": 0.59, "energies_of_other_net_spins_above_it_unrelaxed_with_64_sites_and_one_k_point_eV": {"3 μB": 1.94}}, "top_of_the_host's_phonon_bands_in_r²SCAN": "341 cm⁻¹, from the force constants of a perfect cell of 216 sites. Those lack the long-range field of the longest longitudinal optical waves, which may lie higher, or in a gap. Without that field a gap among the optical bands can also close, and a mode in it then isn't listed.", "local_modes": [{"r²SCAN_wavenumber_cm⁻¹": 375, "degeneracy": 1, "lies": "10% above the host's phonon bands", "shares_of_its_kinetic_energy": {"P#1": 0.53, "P#3": 0.27, "P#4": 0.07, "P#5": 0.05}, "moves_for_a_longest_of_1": {"P#1": "0.36 -0.73 0.58", "Mg#2": "0.13 -0.02 -0.05", "P#3": "-0.43 0.30 -0.48", "P#4": "0.00 0.33 -0.15", "P#5": "-0.09 0.26 -0.12", "P#6": "-0.09 0.05 0.08", "P#7": "-0.04 -0.05 -0.01", "P#8": "-0.06 -0.05 0.03", "P#9": "-0.03 0.10 -0.07"}, "changes_of_bonds_with_those_moves": {"P#1–P#3": 1.67, "P#1–P#4": -0.83, "P#1–P#5": -0.42, "P#1–P#9": -0.11, "Mg#2–P#6": -0.24, "Mg#2–P#3": -0.17}, "direction_of_P#1's_move": "15° from a ⟨111⟩ direction", "by_method_with_64_sites_and_one_k_point_cm⁻¹": {"r²SCAN": 371, "HSE06": 384, "PBEsol": 367, "RPBE": 373}, "methods'_range_as_%_of_their_mean": 4.6}, {"r²SCAN_wavenumber_cm⁻¹": 372, "degeneracy": 1, "lies": "9% above the host's phonon bands", "shares_of_its_kinetic_energy": {"Mg#2": 0.42, "P#6": 0.26, "P#7": 0.2}, "moves_for_a_longest_of_1": {"P#1": "0.02 -0.05 0.02", "Mg#2": "-0.05 0.71 0.70", "P#6": "0.32 -0.40 -0.44", "P#7": "-0.31 -0.41 -0.32"}, "changes_of_bonds_with_those_moves": {"Mg#2–P#6": 1.53, "Mg#2–P#7": -1.4}, "direction_of_Mg#2's_move": "3° from a ⟨110⟩ direction", "isotopes_in_r²SCAN": [{"change": "²⁶Mg in place of ²⁴Mg at Mg#2", "wavenumber_cm⁻¹": 366, "shift_cm⁻¹": -5.9}], "by_method_with_64_sites_and_one_k_point_cm⁻¹": {"r²SCAN": 377, "HSE06": 376, "PBEsol": 366, "RPBE": 380}, "methods'_range_as_%_of_their_mean": 3.7}, {"r²SCAN_wavenumber_cm⁻¹": 360, "degeneracy": 1, "lies": "6% above the host's phonon bands, but so near them that the longest longitudinal optical waves, which the cell lacks, may reach it", "shares_of_its_kinetic_energy": {"P#1": 0.28, "Mg#2": 0.16, "P#4": 0.1, "P#7": 0.07, "P#3": 0.07, "P#5": 0.07, "P#6": 0.06, "P#8": 0.04}, "moves_for_a_longest_of_1": {"P#1": "0.79 0.06 -0.62", "Mg#2": "0.86 0.00 0.07", "P#3": "-0.42 -0.08 0.27", "P#4": "-0.56 -0.22 0.10", "P#5": "-0.22 0.13 0.43", "P#6": "-0.20 0.33 0.21", "P#7": "-0.30 -0.32 -0.27", "P#8": "-0.28 0.17 -0.15", "P#9": "-0.15 -0.02 0.14"}, "changes_of_bonds_with_those_moves": {"P#1–P#4": 1.35, "P#1–P#5": -1.23, "P#1–P#9": -0.16, "Mg#2–P#6": -0.87, "Mg#2–P#7": -1.04, "Mg#2–P#8": 0.88, "Mg#2–P#3": 0.83}, "direction_of_P#1's_move": "8° from a ⟨110⟩ direction", "isotopes_in_r²SCAN": [{"change": "²⁶Mg in place of ²⁴Mg at Mg#2", "wavenumber_cm⁻¹": 359, "shift_cm⁻¹": -1.6}], "note": "In a cell of 64 sites with one k-point it changed its shape, or by over 6%, so its value is less sure, and the methods aren't compared on it."}, {"r²SCAN_wavenumber_cm⁻¹": 353, "degeneracy": 1, "lies": "3% above the host's phonon bands, but so near them that the longest longitudinal optical waves, which the cell lacks, may reach it", "shares_of_its_kinetic_energy": {"P#1": 0.17, "Mg#2": 0.17, "P#8": 0.12, "P#7": 0.08, "P#5": 0.08, "P#6": 0.06, "P#4": 0.04, "P#3": 0.03}, "moves_for_a_longest_of_1": {"P#1": "-0.62 0.31 0.56", "Mg#2": "0.83 -0.35 0.44", "P#3": "0.26 -0.15 -0.24", "P#4": "0.36 -0.03 -0.19", "P#5": "0.15 -0.31 -0.49", "P#6": "-0.22 0.15 0.47", "P#7": "-0.30 -0.33 -0.42", "P#8": "-0.50 0.50 -0.29", "P#9": "0.18 -0.06 -0.15"}, "changes_of_bonds_with_those_moves": {"P#1–P#3": -0.3, "P#1–P#4": -0.8, "P#1–P#5": 1.41, "P#1–P#9": -0.15, "Mg#2–P#6": -0.88, "Mg#2–P#7": -1.11, "Mg#2–P#8": 1.68, "Mg#2–P#3": -0.22}, "isotopes_in_r²SCAN": [{"change": "²⁶Mg in place of ²⁴Mg at Mg#2", "wavenumber_cm⁻¹": 351, "shift_cm⁻¹": -2.4}]}, {"r²SCAN_wavenumber_cm⁻¹": 274, "degeneracy": 1, "lies": "in the gap between the host's phonon bands, from 179 to 295 cm⁻¹", "motion": "It's mostly a motion of other atoms, with under a tenth of its kinetic energy on P#1 and Mg#2.", "shares_of_its_kinetic_energy": {"P#3": 0.3, "P#5": 0.25, "P#4": 0.13, "Mg#2": 0.04, "P#8": 0.03, "P#6": 0.03, "P#7": 0.03}, "moves_for_a_longest_of_1": {"P#1": "-0.09 -0.06 0.12", "Mg#2": "0.27 0.18 -0.23", "P#3": "-0.58 0.16 0.80", "P#4": "0.26 0.59 0.07", "P#5": "-0.46 -0.76 -0.12", "P#6": "0.17 -0.21 -0.15", "P#7": "0.23 0.10 0.13", "P#8": "-0.09 0.24 -0.21", "P#9": "-0.15 0.03 0.07", "In#11": "0.03 0.11 -0.05", "In#12": "0.06 0.10 0.06", "In#13": "0.00 -0.03 -0.04", "In#15": "0.01 -0.06 -0.01"}, "changes_of_bonds_with_those_moves": {"P#1–P#4": -0.61, "P#1–P#5": 0.32, "Mg#2–P#6": 0.11, "Mg#2–P#7": 0.14, "Mg#2–P#8": 0.23, "Mg#2–P#3": 1.05}, "isotopes_in_r²SCAN": [{"change": "²⁶Mg in place of ²⁴Mg at Mg#2", "wavenumber_cm⁻¹": 274, "shift_cm⁻¹": -0.4}]}, {"r²SCAN_wavenumber_cm⁻¹": 266, "degeneracy": 1, "lies": "in the gap between the host's phonon bands, from 179 to 295 cm⁻¹", "motion": "It's mostly a motion of other atoms, with under a tenth of its kinetic energy on P#1 and Mg#2.", "shares_of_its_kinetic_energy": {"P#4": 0.41, "P#5": 0.26, "P#3": 0.1, "Mg#2": 0.03, "P#8": 0.03, "In#15": 0.03}, "moves_for_a_longest_of_1": {"P#1": "0.05 -0.09 0.04", "Mg#2": "0.20 0.20 -0.15", "P#3": "-0.23 -0.17 0.42", "P#4": "0.69 -0.65 -0.32", "P#5": "-0.16 0.75 -0.20", "P#6": "0.13 -0.07 -0.10", "P#7": "0.12 0.14 0.10", "P#8": "-0.10 0.13 -0.19", "P#9": "-0.10 -0.14 -0.10", "In#11": "-0.03 -0.05 0.01", "In#15": "-0.07 0.08 0.06"}, "changes_of_bonds_with_those_moves": {"P#1–P#3": -0.11, "P#1–P#4": -0.25, "P#1–P#5": -0.46, "P#1–P#9": -0.2, "Mg#2–P#8": 0.15, "Mg#2–P#3": 0.78}, "isotopes_in_r²SCAN": [{"change": "²⁶Mg in place of ²⁴Mg at Mg#2", "wavenumber_cm⁻¹": 265, "shift_cm⁻¹": -0.4}]}, {"r²SCAN_wavenumber_cm⁻¹": 264, "degeneracy": 1, "lies": "in the gap between the host's phonon bands, from 179 to 295 cm⁻¹", "motion": "It's mostly a motion of other atoms, with under a tenth of its kinetic energy on P#1 and Mg#2.", "shares_of_its_kinetic_energy": {"P#5": 0.45, "P#4": 0.18, "P#3": 0.15, "P#9": 0.07, "In#11": 0.02}, "moves_for_a_longest_of_1": {"P#1": "-0.14 0.09 -0.07", "P#3": "-0.43 0.33 0.21", "P#4": "-0.42 -0.25 0.41", "P#5": "0.55 0.17 -0.82", "P#6": "0.07 -0.02 -0.01", "P#7": "0.03 0.00 0.06", "P#9": "0.17 0.31 0.16", "In#11": "-0.07 -0.05 0.07", "In#14": "-0.03 -0.03 0.03", "In#15": "0.04 -0.01 -0.04"}, "changes_of_bonds_with_those_moves": {"P#1–P#3": 0.14, "P#1–P#4": 0.64, "P#1–P#5": 0.79, "P#1–P#9": 0.44, "Mg#2–P#3": 0.18}}, {"r²SCAN_wavenumber_cm⁻¹": 208, "degeneracy": 1, "lies": "in the gap between the host's phonon bands, from 179 to 295 cm⁻¹", "shares_of_its_kinetic_energy": {"Mg#2": 0.23, "P#1": 0.11, "P#6": 0.07, "P#8": 0.05, "P#4": 0.05, "In#11": 0.05, "P#5": 0.03}, "moves_for_a_longest_of_1": {"P#1": "-0.23 -0.53 -0.12", "Mg#2": "-0.33 0.94 0.02", "P#3": "0.15 -0.11 -0.06", "P#4": "-0.27 -0.29 0.13", "P#5": "-0.02 -0.29 -0.06", "P#6": "-0.28 0.28 0.30", "P#7": "0.13 0.15 0.13", "P#8": "-0.23 0.25 -0.25", "P#9": "-0.08 -0.10 -0.14", "In#10": "-0.03 -0.09 0.05", "In#11": "0.14 -0.14 0.07", "In#12": "0.02 0.11 0.06", "In#14": "0.01 0.10 -0.07", "In#15": "0.06 -0.04 -0.01"}, "changes_of_bonds_with_those_moves": {"P#1–P#9": 0.33, "Mg#2–P#6": 0.22, "Mg#2–P#7": -0.15, "Mg#2–P#8": -0.3, "Mg#2–P#3": 0.37}, "direction_of_Mg#2's_move": "19° from a ⟨100⟩ direction", "isotopes_in_r²SCAN": [{"change": "²⁶Mg in place of ²⁴Mg at Mg#2", "wavenumber_cm⁻¹": 207, "shift_cm⁻¹": -1.7}]}, {"r²SCAN_wavenumber_cm⁻¹": 207, "degeneracy": 1, "lies": "in the gap between the host's phonon bands, from 179 to 295 cm⁻¹", "shares_of_its_kinetic_energy": {"Mg#2": 0.26, "P#3": 0.07, "P#8": 0.07, "P#1": 0.07, "P#7": 0.04, "In#14": 0.04, "P#4": 0.04, "In#13": 0.03, "P#9": 0.03, "P#6": 0.02}, "moves_for_a_longest_of_1": {"P#1": "0.20 -0.10 0.39", "Mg#2": "-0.16 0.16 -0.97", "P#3": "0.45 -0.04 0.12", "P#4": "-0.15 -0.17 0.26", "P#5": "0.06 -0.02 0.13", "P#6": "0.15 -0.14 -0.18", "P#7": "-0.20 -0.21 -0.22", "P#8": "-0.24 0.25 -0.29", "P#9": "0.16 0.15 0.17", "In#10": "0.05 0.06 -0.09", "In#11": "-0.02 0.05 -0.08", "In#12": "-0.01 -0.03 -0.04", "In#13": "-0.10 -0.04 -0.13", "In#14": "0.05 -0.10 0.15", "In#15": "0.01 -0.01 -0.08"}, "changes_of_bonds_with_those_moves": {"P#1–P#4": 0.17, "Mg#2–P#6": -0.15, "Mg#2–P#7": 0.18, "Mg#2–P#8": -0.3, "Mg#2–P#3": 0.45}, "direction_of_Mg#2's_move": "13° from a ⟨100⟩ direction", "isotopes_in_r²SCAN": [{"change": "²⁶Mg in place of ²⁴Mg at Mg#2", "wavenumber_cm⁻¹": 205, "shift_cm⁻¹": -2.2}]}, {"r²SCAN_wavenumber_cm⁻¹": 202, "degeneracy": 1, "lies": "in the gap between the host's phonon bands, from 179 to 295 cm⁻¹", "shares_of_its_kinetic_energy": {"Mg#2": 0.22, "P#3": 0.12, "P#7": 0.09, "P#1": 0.08, "In#13": 0.07, "In#10": 0.07, "In#14": 0.06, "P#9": 0.04}, "moves_for_a_longest_of_1": {"P#1": "-0.38 0.00 -0.36", "Mg#2": "-0.86 -0.47 -0.19", "P#3": "-0.63 -0.06 -0.09", "P#4": "0.03 0.04 -0.15", "P#5": "-0.16 0.06 -0.04", "P#6": "-0.03 0.00 0.04", "P#7": "-0.34 -0.30 -0.30", "P#8": "-0.10 0.10 -0.13", "P#9": "-0.20 -0.26 -0.14", "In#10": "0.19 0.14 -0.08", "In#11": "0.06 -0.03 0.01", "In#13": "0.21 0.11 0.10", "In#14": "0.22 -0.04 0.10"}, "changes_of_bonds_with_those_moves": {"P#1–P#4": -0.14, "Mg#2–P#7": 0.34, "Mg#2–P#8": -0.14, "Mg#2–P#3": -0.32}, "direction_of_Mg#2's_move": "19° from a ⟨110⟩ direction", "isotopes_in_r²SCAN": [{"change": "²⁶Mg in place of ²⁴Mg at Mg#2", "wavenumber_cm⁻¹": 200, "shift_cm⁻¹": -1.8}]}, {"r²SCAN_wavenumber_cm⁻¹": 198, "degeneracy": 1, "lies": "in the gap between the host's phonon bands, from 179 to 295 cm⁻¹", "shares_of_its_kinetic_energy": {"P#1": 0.23, "Mg#2": 0.14, "P#6": 0.06, "P#9": 0.06, "P#4": 0.05, "In#11": 0.04, "P#5": 0.03, "In#12": 0.03, "In#14": 0.03, "P#3": 0.03}, "moves_for_a_longest_of_1": {"P#1": "-0.45 -0.77 -0.45", "Mg#2": "0.71 -0.34 -0.40", "P#3": "0.15 -0.17 -0.25", "P#4": "-0.31 -0.33 0.01", "P#5": "-0.01 -0.29 -0.25", "P#6": "0.31 -0.27 -0.31", "P#7": "-0.03 -0.01 -0.05", "P#8": "0.13 -0.15 0.13", "P#9": "-0.28 -0.31 -0.25", "In#10": "0.00 -0.04 0.04", "In#11": "-0.14 0.13 -0.07", "In#12": "0.06 0.12 0.14", "In#13": "0.03 0.00 0.05", "In#14": "0.11 0.12 -0.09"}, "changes_of_bonds_with_those_moves": {"P#1–P#3": -0.1, "P#1–P#5": -0.14, "P#1–P#9": 0.48, "Mg#2–P#6": -0.32, "Mg#2–P#8": 0.13, "Mg#2–P#3": 0.27}, "direction_of_P#1's_move": "15° from a ⟨111⟩ direction", "isotopes_in_r²SCAN": [{"change": "²⁶Mg in place of ²⁴Mg at Mg#2", "wavenumber_cm⁻¹": 197, "shift_cm⁻¹": -1.3}]}, {"r²SCAN_wavenumber_cm⁻¹": 187, "degeneracy": 1, "lies": "in the gap between the host's phonon bands, from 179 to 295 cm⁻¹", "shares_of_its_kinetic_energy": {"P#1": 0.22, "P#5": 0.2, "P#4": 0.13, "In#11": 0.07, "In#12": 0.07, "In#15": 0.06, "P#3": 0.03}, "moves_for_a_longest_of_1": {"P#1": "0.76 -0.29 -0.58", "Mg#2": "-0.32 -0.08 -0.06", "P#3": "0.22 -0.25 0.01", "P#4": "0.56 0.20 -0.48", "P#5": "0.60 -0.45 -0.58", "P#6": "-0.03 0.04 0.04", "P#7": "-0.10 -0.09 -0.07", "P#8": "-0.10 0.06 -0.07", "P#9": "0.10 0.10 0.12", "In#10": "0.05 0.00 -0.04", "In#11": "-0.18 -0.08 0.20", "In#12": "0.09 0.18 0.20", "In#14": "0.02 -0.07 0.04", "In#15": "-0.20 0.02 0.18"}, "changes_of_bonds_with_those_moves": {"P#1–P#4": -0.12, "P#1–P#9": 0.24, "Mg#2–P#7": 0.11, "Mg#2–P#3": -0.12}, "direction_of_P#1's_move": "19° from a ⟨110⟩ direction"}], "light_atoms_in_r²SCAN": [{"atom": "P#1", "neighbours_Å": {"P#3": 2.251, "P#4": 2.296, "P#5": 2.305, "P#9": 2.611}, "principal_axes": [{"axis": "0.33 -0.75 0.57", "force_constant_eV/Å²": 10.4, "own_wavenumber_cm⁻¹": 302, "quartiles_cm⁻¹": [170, 370, 370]}, {"axis": "0.77 -0.14 -0.62", "force_constant_eV/Å²": 9.38, "own_wavenumber_cm⁻¹": 287, "quartiles_cm⁻¹": [190, 320, 360]}, {"axis": "0.54 0.65 0.54", "force_constant_eV/Å²": 5.94, "own_wavenumber_cm⁻¹": 228, "quartiles_cm⁻¹": [160, 200, 310]}]}, {"atom": "Mg#2", "neighbours_Å": {"P#6": 2.506, "P#7": 2.512, "P#8": 2.553, "P#3": 2.629}, "principal_axes": [{"axis": "-0.05 0.72 0.70", "force_constant_eV/Å²": 7.21, "own_wavenumber_cm⁻¹": 286, "quartiles_cm⁻¹": [200, 270, 370]}, {"axis": "0.92 -0.24 0.32", "force_constant_eV/Å²": 6.29, "own_wavenumber_cm⁻¹": 267, "quartiles_cm⁻¹": [200, 210, 350]}, {"axis": "0.40 0.65 -0.65", "force_constant_eV/Å²": 5.1, "own_wavenumber_cm⁻¹": 240, "quartiles_cm⁻¹": [150, 210, 310]}]}], "bonds_by_method_with_64_sites_and_one_k_point_Å": {"mean from P#1 to P#3, P#4 and P#5": {"r²SCAN": 2.329, "HSE06": 2.326, "PBEsol": 2.322, "RPBE": 2.319}, "mean from Mg#2 to P#6, P#7 and P#8": {"r²SCAN": 2.521, "HSE06": 2.526, "PBEsol": 2.527, "RPBE": 2.509}}, "host_crystal": {"primitive_cell_Å": ["2.9534 -2.9534 0.0000", "-2.9534 0.0000 -2.9533", "2.9534 2.9534 0.0000"], "supercell_matrices": {"64 sites": [[-2, -4, -2], [-2, 0, 2], [-2, 0, -2]]}}, "run_times": ["r²SCAN relaxation, force constants and local modes, in VASP, in the small cell, on a 2×2×2 k-mesh (64 atoms): 25,674 s on 32 vCPUs (Intel Xeon).", "r²SCAN relaxation and displacements, in VASP, in the small cell (64 atoms): 3,730 s on 16 vCPUs (AMD EPYC).", "HSE06 relaxation and displacements, in VASP, in the small cell (64 atoms): 4,716 s on 32 vCPUs (Intel Xeon).", "PBEsol relaxation and displacements, in VASP, in the small cell (64 atoms): 1,025 s on 16 vCPUs (AMD EPYC).", "RPBE relaxation and displacements, in VASP, in the small cell (64 atoms): 945 s on 16 vCPUs (AMD EPYC).", "r²SCAN single point at another spin, in VASP, in the small cell (64 atoms): 311 s on 16 vCPUs (AMD EPYC)."]}